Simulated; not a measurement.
{"series": "Pairs of a vacancy of Si with a defect on a site of Ge in SiGe ordered as zinc blende, at the charge +1", "what_changes": "the partner", "about": "These values are gathered from the members' own records, and the series may have further members that aren't given here. A pair of members is compared in the methods that have both. The methods disagree on it if two put it in opposite orders, each by more than any stated margin, and it's otherwise too close to tell if one is within that margin. Signs are counted likewise. A percentage is null where the mean size is within the margin. Agreement between methods doesn't show that they're right.", "quantities": [{"quantity": "the relaxation volume with the Fermi level tied to the conduction band's edge, in Å³", "methods_and_checks": ["Plane-wave PAW DFT, from supercells' stresses, with each method on its own lattice. Against measurements, and as a share of their mean size, HSE06 missed the volumes of 12 dopants in Si, Ge, GaAs and diamond by 20% on average, the pressure shifts of 16 levels in Si, Ge, GaAs and InP by 19%, and the traceless dipoles of 6 defects in Si and diamond by 26%, with every clear sign right. Most of those levels' shifts are largely the band's own. No other host was checked, and so no oxide or nitride."], "members": [{"member": "B on a site of Ge", "HSE06": -21.4, "DD-r²SCAN": -21.2, "r²SCAN": -22.0}, {"member": "P on a site of Ge", "HSE06": -16.5, "DD-r²SCAN": -16.0, "r²SCAN": -16.4}], "agreement": {"margin": 0.7, "all methods": {"on_each_member's_sign": {"agree": 2, "disagree": 0}, "on_each_pair's_order": {"agree": 1, "disagree": 0}}, "DD-r²SCAN against HSE06": {"on_each_member's_sign": {"agree": 2, "disagree": 0}, "on_each_pair's_order": {"agree": 1, "disagree": 0}, "mean_difference": 0.35, "mean_absolute_difference_as_percent_of_the_mean_size": 1.8, "mean_absolute_difference_in_changes_between_members_as_percent_of_their_mean_size": 6.1}, "r²SCAN against HSE06": {"on_each_member's_sign": {"agree": 2, "disagree": 0}, "on_each_pair's_order": {"agree": 1, "disagree": 0}, "mean_difference": -0.25, "mean_absolute_difference_as_percent_of_the_mean_size": 1.8, "mean_absolute_difference_in_changes_between_members_as_percent_of_their_mean_size": 14.3}}}]}